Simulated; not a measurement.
{"material": "Pa-3 SrN₂O₆(100) on I-42d CaGeN₂(001)", "family": "junctions of semiconductors and insulators", "design": {"substrate": "CaGeN2", "film": "SrN2O6", "fit": 1}, "method": "One abrupt interface between two stoichiometric slabs in vacuum, at 0 K, with the film strained to the substrate. Indices are on the axes of each space group's standard setting. Each crystal was relaxed beforehand in r²SCAN+rVV10 in VASP. The learned potential PET-MAD ranked its faces and endings, and with D3 chose the arrangement, and but for magnetic metals and some other magnets set the film's thinning and inner displacements and each slab's far face, which DFT holds as they are. r²SCAN+rVV10 in our DFT code (PAW, 480 eV, dipole correction) relaxed up to 6 Å on each side of the interface, and the same atoms of each slab alone, for up to three pairs of endings. The values are those of the pair with the highest work of separation less the cost of its two cuts, which is the potential's less what the bare slabs gain in DFT. Band edges are those of the unstrained bulk crystals in HSE06, plus any spin–orbit shift from r²SCAN in VASP, lined up by the atoms' potentials in each slab's middle, and followed to the interface along any field there.", "check_against_measurements": {"summary": "The valence offsets were compared with published measurements on 103 pairs, whatever face was measured, and the conduction offsets on 40, many of them derived from measured gaps. They were 0.91 and 0.93 eV off (root mean square). Half of the valence offsets were within 0.38 eV, but 19 missed by over 1 eV, and the worst by 3.9 eV. Sorted afterwards, those with a face that is said to be made neutral by a partly filled plane, or with a warning of a field, did no better than predicting no change, and those with a gap of over 6 eV were about 1.2 eV off. The work and the dipole are unchecked. About a fifth of the library was added after this comparison: most of its magnets, ordered alloys and semimetals, every crystal of over 24 atoms, and those with Pr, Nd or a noble gas.", "properties": {"valence offset": {"bar": "missed, with a mean error in a change of 0.92 eV, against a bar of 0.35 and 1.76 for predicting no change", "least_change_taken_as_resolved": "0.95 eV"}, "conduction offset": {"bar": "missed, with a mean error in a change of 0.70 eV, against a bar of 0.35 and 1.42 for predicting no change", "least_change_taken_as_resolved": "0.95 eV"}}}, "warnings": ["Only those faces of SrN₂O₆ that have small cells were tried, so it may have one of lower energy.", "Nothing tests how far the two crystals would react in time, or whether this interface could be grown. Other faces, endings or oxygen contents can give very different values."], "caution": "Some of these results are doubtful; see the notes after them.", "substrate": {"formula": "CaGeN2", "space_group": "I-42d", "lattice_lengths_A": [5.435, 5.435, 7.067], "face": "(001)", "cells_in_the_ending": 1, "outer_planes_before_relaxing": "N, CaGe at 0.9 Å, N₂ at 1.8 Å, CaGe at 2.7 Å (the cut goes through a plane of N₂, and leaves it partly filled, with N)", "on_the_relaxed_bare_face": "each element's outermost atom lies at a depth of 0.0 Å for N, 0.4 Å for Ca and 0.7 Å for Ge", "hse06_gap_eV": 4.01, "r2scan_rvv10_gap_without_spin_orbit_coupling_eV": 3.28, "spin_orbit_coupling_included": true, "bare_ionisation_energy_eV": 5.29, "bare_electron_affinity_eV": 1.28}, "film": {"formula": "SrN2O6", "space_group": "Pa-3", "lattice_lengths_A": [7.684, 7.684, 7.684], "face": "(100)", "cells_in_the_ending": 1, "outer_planes_before_relaxing": "O₄, N₂ at 0.5 Å, Sr₂O₂ at 1.7 Å, O₂ at 1.9 Å", "on_the_relaxed_bare_face": "each element's outermost atom lies at a depth of 0.0 Å for O, 0.6 Å for N and 1.9 Å for Sr", "note": "The lattice lengths are the unstrained crystal's, and the bare levels the strained film's.", "hse06_gap_eV": 5.78, "r2scan_rvv10_gap_without_spin_orbit_coupling_eV": 4.31, "spin_orbit_coupling_included": true, "bare_ionisation_energy_eV": 9.64, "bare_electron_affinity_eV": 3.85}, "fit": "1 cell of SrN₂O₆(100) on 2 of CaGeN₂(001), with [010] along [1-10], in 59.1 Å² and 178 atoms; the film is strained by +0.0% and +0.0% in the plane and +0.5% along its normal", "values": {"valence_offset_eV": -3.74, "conduction_offset_eV": -1.97, "work_of_separation_J_per_m2": 1.1, "shortest_distance_across_A": 2.31, "interface_dipole_eV": 0.6, "alignment": "staggered (type II), with the lower conduction edge in SrN₂O₆ and the higher valence edge in CaGeN₂"}, "standard_errors": {}, "definitions": {"valence_offset_eV": "The film's valence edge less the substrate's.", "conduction_offset_eV": "The film's conduction edge less the substrate's.", "work_of_separation_J_per_m2": "The energy to part the interface into two relaxed slabs, with the film still strained.", "shortest_distance_across_A": "The shortest distance between an atom of the substrate and one of the film.", "interface_dipole_eV": "How far joining raises the film's levels against the substrate's, from where a common vacuum level puts them."}, "search": ["the learned potential PET-MAD, with D3's dispersion, relaxed 64 placings, and has a work of separation of 1.23 J/m² for this one", "CaGeN₂ ends, before relaxing and in one cell of its face, in N, CaGe at 0.9 Å, N₂ at 1.8 Å, CaGe at 2.7 Å (the cut goes through a plane of N₂, and leaves it partly filled, with N)", "SrN₂O₆ ends, before relaxing and in one cell of its face, in O₄, N₂ at 0.5 Å, Sr₂O₂ at 1.7 Å, O₂ at 1.9 Å"], "other_endings": [], "bonding": "shortest distance across 2.31 Å (O–Ge, the film's atom first); contacts within 1.17 times their covalent radii and 0.7 Å of both atoms' shortest: Sr–N 3.4 per nm² at 2.43–2.44 Å, O–Ca 8.5 per nm² at 2.51–2.58 Å", "structure": {"cell_A": [[5.435, 5.435, 0.0], [-5.435, 5.435, 0.0], [0.0, 0.0, 53.76]], "symbols": "N Ca Ge N N Ca Ge N N Ca Ge N N Ca Ge N N Ca Ge N N Ca Ge N N Ca Ge N N Ca Ge N N Ca Ge N N Ca Ge N N Ca Ge N N Ca Ge N N Ca Ge N N Ca Ge N N Ca Ge N N Ca Ge N N Ca Ge N N Ca Ge N N Ca Ge N N Ca Ge N N Ca Ge N N Ca Ge N O O O O N N O O Sr Sr O O N N O O O O O O O O N N O O Sr Sr O O N N O O O O O O O O N N O O Sr Sr O O N N O O O O O O O O N N O O Sr Sr O O N N O O O O O O O O N N O O Sr Sr O O N N O O O O", "substrate_atoms": 88, "positions_from_the_learned_potential_A": [[0.78, 1.96, 7.39], [-2.64, 8.17, 7.77], [0.26, 5.88, 8.06], [-1.35, 6.32, 8.86], [1.36, 4.58, 8.77], [0.1, 2.78, 9.71], [2.73, 5.41, 9.73], [3.63, 4.01, 10.55], [-3.62, 6.72, 10.69], [-0.02, 5.44, 11.51], [-2.71, 8.12, 11.51], [1.35, 3.63, 12.36], [-1.37, 7.22, 12.43], [2.72, 5.44, 13.27], [0.0, 2.72, 13.27], [0.93, 1.36, 14.16], [-0.93, 9.51, 14.16], [-2.72, 8.15, 15.04], [0.0, 5.44, 15.04], [-1.36, 6.36, 15.92], [1.36, 4.51, 15.92], [0.0, 2.72, 16.81], [2.72, 5.44, 16.81], [3.65, 4.08, 17.69], [-3.65, 6.79, 17.69], [-0.0, 5.44, 18.57], [-2.72, 8.15, 18.57], [1.36, 3.65, 19.46], [-1.36, 7.22, 19.46], [2.72, 5.44, 20.34], [0.0, 2.72, 20.34], [0.92, 1.37, 21.25], [-0.92, 9.56, 21.14], [-2.65, 8.17, 22.07], [-0.0, 5.46, 22.09], [-1.39, 6.38, 22.91], [1.43, 4.54, 22.87], [0.07, 2.78, 23.66], [2.7, 5.39, 23.9], [3.57, 4.03, 24.85], [-3.68, 6.86, 24.67], [-0.11, 0.22, 25.74], [-2.46, 7.88, 25.58], [-1.19, 7.11, 26.49], [0.78, 7.4, 7.39], [-2.64, 2.73, 7.77], [0.26, 0.45, 8.06], [4.09, 6.32, 8.86], [-4.08, 4.58, 8.77], [0.1, 8.22, 9.71], [-2.7, 5.41, 9.73], [-1.8, 4.01, 10.55], [1.81, 6.72, 10.69], [5.41, 5.44, 11.51], [2.73, 8.12, 11.51], [1.35, 9.07, 12.36], [-1.37, 1.78, 12.43], [-2.72, 5.44, 13.27], [0.0, 8.15, 13.27], [0.93, 6.79, 14.16], [-0.93, 4.08, 14.16], [2.72, 8.15, 15.04], [0.0, 0.0, 15.04], [4.08, 6.36, 15.92], [-4.08, 4.51, 15.92], [-0.0, 8.15, 16.81], [-2.72, 5.44, 16.81], [-1.79, 4.08, 17.69], [1.79, 6.79, 17.69], [0.0, 0.0, 18.57], [2.72, 8.15, 18.57], [1.36, 9.08, 19.46], [-1.36, 1.79, 19.46], [-2.72, 5.44, 20.34], [-0.0, 8.15, 20.34], [0.92, 6.78, 21.16], [-0.93, 4.06, 21.25], [2.67, 8.12, 22.23], [0.0, 10.84, 22.13], [4.12, 6.3, 23.07], [-4.11, 4.48, 23.03], [0.03, 7.99, 24.25], [-2.73, 5.43, 23.84], [-1.76, 4.05, 24.6], [1.92, 6.86, 24.7], [-0.52, 4.89, 26.52], [-2.34, 2.54, 25.5], [-1.02, 2.16, 26.57], [-0.74, 3.62, 46.37], [-3.21, 6.46, 46.28], [-0.4, 5.75, 46.18], [0.09, 0.72, 46.04], [1.16, 1.22, 45.69], [-0.85, 4.68, 45.77], [1.17, 1.98, 44.65], [-1.45, 4.67, 44.63], [-1.57, 7.34, 44.4], [-1.48, 2.02, 44.37], [1.16, 7.87, 44.43], [3.38, 4.71, 44.41], [1.18, 8.49, 43.33], [2.79, 4.68, 43.31], [2.56, 3.59, 42.74], [-3.17, 3.31, 42.78], [2.44, 5.74, 42.75], [0.11, 8.82, 42.79], [-2.62, 6.09, 42.32], [-0.23, 3.02, 42.22], [-0.18, 0.85, 42.26], [-0.46, 6.04, 42.21], [0.15, 1.93, 41.73], [-1.57, 5.72, 41.75], [0.87, 1.93, 40.71], [-1.64, 5.01, 40.72], [1.19, 4.67, 40.56], [-4.25, 4.67, 40.56], [1.51, 7.41, 40.41], [4.02, 4.33, 40.39], [2.22, 7.38, 39.37], [-1.56, 9.06, 39.35], [-2.79, 3.01, 38.87], [2.73, 3.43, 38.87], [-0.55, 8.55, 38.8], [2.48, 6.28, 38.82], [-0.25, 3.55, 38.44], [-3.27, 5.84, 38.45], [-0.07, 5.72, 38.39], [0.02, 0.71, 38.39], [-4.28, 6.35, 37.9], [-0.51, 4.65, 37.89], [1.29, 1.61, 36.86], [-1.21, 4.69, 36.85], [-1.53, 7.38, 36.69], [-1.53, 1.95, 36.7], [1.07, 7.73, 36.54], [3.6, 4.65, 36.54], [1.21, 8.43, 35.5], [2.89, 4.68, 35.5], [2.45, 3.61, 35.0], [-3.08, 3.19, 35.01], [2.63, 5.78, 34.95], [0.21, 8.95, 34.95], [-2.51, 6.23, 34.58], [-0.1, 3.07, 34.58], [-0.28, 0.9, 34.52], [-0.36, 5.91, 34.52], [0.16, 1.97, 34.03], [-1.51, 5.71, 34.03], [0.87, 1.93, 32.98], [-1.64, 5.01, 32.99], [1.19, 4.67, 32.83], [-4.25, 4.67, 32.83], [1.37, 7.33, 32.57], [3.95, 4.36, 32.59], [2.12, 7.36, 31.58], [-1.56, 9.13, 31.55], [-2.89, 3.02, 31.15], [2.76, 3.36, 31.09], [-0.51, 8.77, 30.95], [2.46, 6.3, 31.01], [-0.12, 3.76, 30.48], [-3.22, 5.92, 30.61], [-0.3, 5.91, 30.38], [0.06, 0.58, 30.6], [-4.28, 6.27, 30.07], [-0.54, 4.79, 29.92], [1.19, 1.47, 28.98], [-1.22, 4.67, 28.85], [-1.69, 7.6, 28.91], [-1.54, 1.91, 29.0], [1.58, 8.47, 28.45], [3.1, 4.75, 28.56], [1.04, 9.18, 27.62], [2.02, 4.8, 27.95], [1.52, 3.76, 27.45], [1.48, 9.27, 26.41], [1.41, 5.88, 27.83], [0.04, 9.87, 27.89]], "relaxed_positions_A": [[0.78, 1.96, 7.39], [-2.64, 8.17, 7.77], [0.26, 5.88, 8.06], [-1.35, 6.32, 8.86], [1.36, 4.58, 8.77], [0.1, 2.78, 9.71], [2.73, 5.41, 9.73], [3.63, 4.01, 10.55], [-3.62, 6.72, 10.69], [-0.02, 5.44, 11.51], [-2.71, 8.12, 11.51], [1.35, 3.63, 12.36], [-1.37, 7.22, 12.43], [2.72, 5.44, 13.27], [0.0, 2.72, 13.27], [0.93, 1.36, 14.16], [-0.93, 9.51, 14.16], [-2.72, 8.15, 15.04], [0.0, 5.44, 15.04], [-1.36, 6.36, 15.92], [1.36, 4.51, 15.92], [0.0, 2.72, 16.81], [2.72, 5.44, 16.81], [3.65, 4.08, 17.69], [-3.65, 6.79, 17.69], [0.0, 5.44, 18.57], [-2.72, 8.15, 18.57], [1.36, 3.65, 19.46], [-1.36, 7.22, 19.46], [2.72, 5.44, 20.34], [0.0, 2.72, 20.34], [0.92, 1.37, 21.27], [-0.92, 9.55, 21.16], [-2.66, 8.16, 22.04], [0.0, 5.45, 22.09], [-1.4, 6.37, 22.91], [1.43, 4.54, 22.89], [0.08, 2.76, 23.62], [2.7, 5.39, 23.91], [3.59, 4.03, 24.85], [-3.66, 6.86, 24.65], [-0.09, 0.21, 25.65], [-2.43, 7.87, 25.54], [-1.2, 7.1, 26.51], [0.78, 7.4, 7.39], [-2.64, 2.73, 7.77], [0.26, 0.45, 8.06], [4.09, 6.32, 8.86], [-4.08, 4.58, 8.77], [0.1, 8.22, 9.71], [-2.7, 5.41, 9.73], [-1.8, 4.01, 10.55], [1.81, 6.72, 10.69], [5.41, 5.44, 11.51], [2.73, 8.12, 11.51], [1.35, 9.07, 12.36], [-1.37, 1.78, 12.43], [-2.72, 5.44, 13.27], [0.0, 8.15, 13.27], [0.93, 6.79, 14.16], [-0.93, 4.08, 14.16], [2.72, 8.15, 15.04], [0.0, 0.0, 15.04], [4.08, 6.36, 15.92], [-4.08, 4.51, 15.92], [0.0, 8.15, 16.81], [-2.72, 5.44, 16.81], [-1.79, 4.08, 17.69], [1.79, 6.79, 17.69], [0.0, 0.0, 18.57], [2.72, 8.15, 18.57], [1.36, 9.08, 19.46], [-1.36, 1.79, 19.46], [-2.72, 5.44, 20.34], [0.0, 8.15, 20.34], [0.93, 6.8, 21.2], [-0.92, 4.05, 21.26], [2.69, 8.13, 22.18], [-0.0, 10.84, 22.13], [4.12, 6.31, 23.1], [-4.12, 4.47, 23.05], [0.04, 8.0, 24.1], [-2.72, 5.42, 23.83], [-1.75, 4.04, 24.59], [1.89, 6.83, 24.76], [-0.4, 4.94, 26.39], [-2.33, 2.53, 25.48], [-1.0, 2.13, 26.56], [-0.8, 3.66, 46.29], [-3.26, 6.5, 46.19], [-0.45, 5.79, 46.1], [0.03, 0.76, 45.95], [1.1, 1.27, 45.6], [-0.91, 4.72, 45.68], [1.12, 2.02, 44.57], [-1.5, 4.71, 44.55], [-1.62, 7.38, 44.32], [-1.53, 2.06, 44.29], [1.11, 7.91, 44.34], [3.33, 4.75, 44.32], [1.12, 8.53, 43.25], [2.73, 4.72, 43.22], [2.51, 3.63, 42.66], [-3.22, 3.35, 42.69], [2.39, 5.79, 42.67], [0.05, 8.87, 42.71], [-2.68, 6.13, 42.23], [-0.28, 3.06, 42.14], [-0.24, 0.89, 42.17], [-0.51, 6.08, 42.13], [0.1, 1.98, 41.64], [-1.62, 5.76, 41.66], [0.82, 1.97, 40.63], [-1.69, 5.06, 40.63], [1.14, 4.71, 40.47], [-4.3, 4.71, 40.47], [1.45, 7.45, 40.32], [3.97, 4.37, 40.31], [2.16, 7.42, 39.28], [-1.61, 9.11, 39.27], [-2.84, 3.05, 38.79], [2.68, 3.48, 38.78], [-0.6, 8.59, 38.72], [2.43, 6.32, 38.74], [-0.3, 3.59, 38.36], [-3.32, 5.88, 38.36], [-0.12, 5.76, 38.31], [-0.04, 0.76, 38.31], [-4.33, 6.39, 37.82], [-0.56, 4.7, 37.81], [1.24, 1.65, 36.78], [-1.27, 4.73, 36.76], [-1.59, 7.42, 36.61], [-1.58, 1.99, 36.61], [1.02, 7.78, 36.45], [3.55, 4.69, 36.46], [1.16, 8.47, 35.42], [2.84, 4.72, 35.41], [2.4, 3.66, 34.92], [-3.13, 3.23, 34.93], [2.58, 5.82, 34.87], [0.16, 8.99, 34.87], [-2.57, 6.27, 34.5], [-0.15, 3.11, 34.5], [-0.33, 0.94, 34.43], [-0.42, 5.95, 34.44], [0.11, 2.01, 33.94], [-1.56, 5.75, 33.95], [0.82, 1.97, 32.9], [-1.69, 5.06, 32.91], [1.14, 4.71, 32.75], [-4.3, 4.71, 32.75], [1.35, 7.36, 32.58], [3.91, 4.39, 32.6], [2.13, 7.4, 31.59], [-1.58, 9.11, 31.57], [-2.9, 3.07, 31.16], [2.74, 3.33, 31.12], [-0.53, 8.76, 31.0], [2.48, 6.34, 31.03], [-0.12, 3.73, 30.49], [-3.2, 5.93, 30.61], [-0.26, 5.89, 30.42], [0.07, 0.58, 30.57], [-4.26, 6.28, 30.05], [-0.51, 4.78, 29.93], [1.21, 1.48, 28.97], [-1.16, 4.69, 28.84], [-1.63, 7.61, 28.86], [-1.54, 1.91, 28.92], [1.57, 8.53, 28.49], [3.1, 4.74, 28.69], [1.04, 9.23, 27.64], [2.04, 4.81, 28.03], [1.55, 3.78, 27.5], [1.52, 9.33, 26.46], [1.47, 5.91, 27.89], [-0.0, 9.87, 27.88]], "largest_force_eV_per_A": 0.165}, "notes_on_the_results": {"warnings": ["CaGeN₂'s bare levels, and so the dipole, are those of its partly filled plane, and may be far from a real surface's. So may the line-up, where the crystals hardly bond.", "The joined cell has rearranged, moving an atom of O in SrN₂O₆ by 1.3 Å, and another search could end elsewhere.", "In the joined cell, through much of the slab of SrN₂O₆, some distances between neighbours have changed by about 0.3 Å beyond any strain, so it may no longer have the structure that is named."]}, "run_times": ["structure search with the learned potential PET-MAD and D3 (178 atoms): 798 s on 16 vCPUs (AMD EPYC).", "r²SCAN+rVV10 potentials and edges of a bulk crystal in our DFT code, 2 runs (8 to 36 atoms): 5 to 6 s each on 16 vCPUs (AMD EPYC).", "HSE06 band edges of a bulk crystal in our DFT code (8 atoms): 9 s on 16 vCPUs (Intel Xeon).", "HSE06 band edges of a bulk crystal in our DFT code (36 atoms): 16 s on 60 vCPUs (AMD EPYC).", "r²SCAN+rVV10 relaxation of a slab in our DFT code, 3 runs (88 to 178 atoms): 117 to 809 s each on 16 vCPUs (Intel Xeon).", "r²SCAN+rVV10 single point of a slab in our DFT code, 3 runs (88 to 178 atoms): 77 to 374 s each on 16 vCPUs (Intel Xeon)."]}